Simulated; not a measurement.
{"formula": "AcOsH5", "space_group": "Cmcm", "property": "orbital make-up of the electronic states", "method": {"name": "r²SCAN, with Löwdin's projections of the states", "program": "our DFT code", "known_error": "In our tests on 61 crystals, our DFT code and VASP agreed within 0.05 eV on a centre and 1 point on a share nine times in ten, but another choice of orbitals often changes a share by 10 to 60% of itself, and typically moves a centre by 0.1 eV, or by 0.3 for an early metal's d and 0.7 for a metal's p."}, "notes": ["Our DFT code projects the states on free atoms' orbitals, made orthogonal by Löwdin's method, and our own script averages over energy, so counts and shares are approximate.", "A shell's centre is the mean energy of the middle 80% of its filled states, over all its element's atoms, and its marks are the means around their 10% and 90% points. Its count includes its share of the bonds, so a formally empty shell has one too.", "Energies are from the valence-band top, and states are counted down to −12 eV, or −17 for Ac 6d. A shell may have gaps between its marks, so its centre is a mean and needn't be a level. Weight in a distant band can pull a mark far out, and the centre too.", "The shares of the highest filled and the lowest empty state are means over any states that are degenerate with them. Those within 0.3 eV can differ, since a flatter band nearby can outweigh that state.", "The rest of the states lies in shells that aren't named, such as most elements' outer s, or in no orbital, as between the atoms. Most metals' empty p shells aren't projected on, so their neighbours' counts and shares take in part of that weight.", "The d shell of Ac is wide enough to take in part of the neighbours' states, so its weight in the filled states can be too high.", "The f shell of Ac is empty in the free atom, so its count is mixed in from other states, and its weight in the filled states depends much on the projection.", "r²SCAN puts the empty f levels of Ac too low, so their share of the lowest empty states can be too high.", "These states are calculated without spin–orbit coupling, which would split Os 5d.", "The remaining notes are on the crystal's structure and ground state.", "The gap in r²SCAN is typically 20 to 30% too narrow, by our tests.", "With spin–orbit coupling a gap in r²SCAN is usually too narrow, so it needn't be nearer the real one than the gap without."], "values": {"filled_shells": {"Ac 6d": {"electrons_per_atom": 1.8, "centre_eV": -3.41, "lower_mark_eV": -6.3, "upper_mark_eV": -0.9}, "Ac 5f": {"electrons_per_atom": 0.5, "centre_eV": -2.77, "lower_mark_eV": -5.6, "upper_mark_eV": -0.5}, "Os 5d": {"electrons_per_atom": 7.1, "centre_eV": -1.75, "lower_mark_eV": -5.4, "upper_mark_eV": -0.2}, "H 1s": {"electrons_per_atom": 1.1, "centre_eV": -4.08, "lower_mark_eV": -6.4, "upper_mark_eV": -2.1}}, "shares_within_0.3_eV_of_the_valence_band_top_percent": {"Os 5d": 88, "Ac 6d": 4, "H 1s": 3, "Ac 5f": 3, "the rest": 2}, "shares_within_0.3_eV_of_the_conduction_band_bottom_percent": {"Os 5d": 63, "Ac 6d": 20, "Ac 5f": 5, "H 1s": 3, "the rest": 9}, "shares_of_the_highest_filled_state_percent": {"Os 5d": 89, "H 1s": 4, "Ac 5f": 4, "the rest": 3}, "shares_of_the_lowest_empty_state_percent": {"Os 5d": 47, "Ac 6d": 30, "Ac 5f": 9, "H 1s": 2, "the rest": 12}}, "structure": {"cell": {"a": 5.207, "b": 8.818, "c": 6.591}, "sites": [["Ac", "4c", 0, 0.3393, 0.25], ["Os", "4a", 0, 0, 0], ["H", "4c", 0, 0.9126, 0.25], ["H", "16h", 0.2409, 0.12, 0.0668]], "relaxed_in": "r²SCAN", "starting_structure": "a guess, made by putting other elements into another crystal's structure, and relaxing or resizing it with learned potentials"}, "ground_state": {"method": "r²SCAN", "program": "our DFT code", "energy_above_hull_meV_per_atom": 0, "magnetic_order": "none"}, "run_times": {"this_property": ["Our DFT code, r²SCAN single point with density of states (14 atoms, 144 k-points, 1,521-point k-mesh for the density of states): 20 s on 16 vCPUs (Intel Xeon)."]}}